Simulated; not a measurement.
{"series": "Selective deposition: Si(OH)(OtBu)₃ [tris(tert-butoxy)(hydroxy)silane] on a layer of SiMe₃(NMe₂) [(dimethylamino)trimethylsilane] on each surface", "what_changes": "the surface", "about": "These values are gathered from the members' own records, and the series may have further members that aren't given here. A pair of members is compared in the methods that have both. The methods disagree on it if two put it in opposite orders, each by more than any stated margin, and it's otherwise too close to tell if one is within that margin. Signs are counted likewise. A percentage is null where the mean size is within the margin. Agreement between methods doesn't show that they're right.", "quantities": [{"quantity": "the whole precursor's adsorption energy on the full layer, in eV", "methods_and_checks": ["Plane-wave PAW DFT on slabs in the DFT code. Learned potentials proposed the structures, r²SCAN+rVV10 converged them, and any other method is a single point on those. Energies have no zero-point terms. Each member has the fastest of its searched reactions, by transition-state theory at 250 °C and 10 Pa, so the sort can change along the series. A product can fall back until its by-product leaves, or until a further step uses it up, which is assumed to take a second. An H atom that splits off an arriving molecule on a metal is assumed not to return. The layer is one packing in a small periodic cell, on an ideal slab, and a missing molecule repeats in every cell. A real layer has a range of gaps, and boundaries and dirt, and can spread aside to make room. A co-reactant can also change it, as by hydrolysing a silane's remaining ligands. So these numbers don't say whether a real film grows. No barrier in a layer has been checked against a measurement. Forty cases on layers were searched again, from another seed and with twice the effort. In r²SCAN+rVV10, 76 bound states moved by 0.06 eV on average (5% of the binding), and three were lower by 0.2 to 0.9 eV. 126 reactions' tops moved by 0.15 eV (13% of their mean distance from the gas's level): 12 were lower by 0.2 to 1.3 eV, and 14 higher by 0.2 to 1.0. So the fastest rate at 250 °C moved over a hundredfold on 17 of 75 faces. Both searches share their potentials and their rules for sites, and can miss the same path. These are calculated steps on ideal slabs, and no forecast of whether or where a film grows, even where the methods agree. A rule that we built on such steps called 22 of 50 published cases of selective deposition rightly (44%), where always saying “no selectivity” gets 25."], "members": [{"member": "amorphous SiO₂ with 4.1 OH per nm²", "r²SCAN+rVV10": -0.74, "rev-vdW-DF2": -0.68, "optB88-vdW": -1.04, "HSE06-D3(BJ)": -0.8, "ωB97M-V": -0.83}, {"member": "bare Ru(0001)", "r²SCAN+rVV10": -0.86, "rev-vdW-DF2": -0.74, "optB88-vdW": -1.1}, {"member": "bare W(110)", "r²SCAN+rVV10": -0.85, "rev-vdW-DF2": -0.78, "optB88-vdW": -1.13}, {"member": "methylated amorphous SiO₂ (a model of SiOCH), with 2.8 Si–CH₃ and 1.4 OH per nm²", "r²SCAN+rVV10": -0.94, "rev-vdW-DF2": -0.87, "optB88-vdW": -1.28, "HSE06-D3(BJ)": -1.0, "ωB97M-V": -1.03}]}, {"quantity": "the energy of the fastest reaction's top on the full layer, from the reactants, in eV", "methods_and_checks": ["Plane-wave PAW DFT on slabs in the DFT code. Learned potentials proposed the structures, r²SCAN+rVV10 converged them, and any other method is a single point on those. Energies have no zero-point terms. Each member has the fastest of its searched reactions, by transition-state theory at 250 °C and 10 Pa, so the sort can change along the series. A product can fall back until its by-product leaves, or until a further step uses it up, which is assumed to take a second. An H atom that splits off an arriving molecule on a metal is assumed not to return. The layer is one packing in a small periodic cell, on an ideal slab, and a missing molecule repeats in every cell. A real layer has a range of gaps, and boundaries and dirt, and can spread aside to make room. A co-reactant can also change it, as by hydrolysing a silane's remaining ligands. So these numbers don't say whether a real film grows. No barrier in a layer has been checked against a measurement. Forty cases on layers were searched again, from another seed and with twice the effort. In r²SCAN+rVV10, 76 bound states moved by 0.06 eV on average (5% of the binding), and three were lower by 0.2 to 0.9 eV. 126 reactions' tops moved by 0.15 eV (13% of their mean distance from the gas's level): 12 were lower by 0.2 to 1.3 eV, and 14 higher by 0.2 to 1.0. So the fastest rate at 250 °C moved over a hundredfold on 17 of 75 faces. Both searches share their potentials and their rules for sites, and can miss the same path. These are calculated steps on ideal slabs, and no forecast of whether or where a film grows, even where the methods agree. A rule that we built on such steps called 22 of 50 published cases of selective deposition rightly (44%), where always saying “no selectivity” gets 25."], "members": [{"member": "amorphous SiO₂ with 4.1 OH per nm²", "note": "OH* + Si(OH)(OtBu)₃ → C₁₂H₂₇O₄Si* + H₂O.", "r²SCAN+rVV10": 2.05, "rev-vdW-DF2": 2.33, "optB88-vdW": 1.8, "HSE06-D3(BJ)": 2.17, "ωB97M-V": 1.78}, {"member": "bare W(110)", "note": "Si(OH)(OtBu)₃ → Si(OtBu)₃* + OH*, where the product has changes beyond this equation (1 O–H bond parted and 1 Si–H bond formed). Its product has no bond to the surface, and may desorb. The single point of the reaction's top lies 0.15 eV below the run that made its structure, so the two are probably in different electronic states. Somewhere on its path other bonds changed too, or an inhibitor was pushed up.", "r²SCAN+rVV10": 2.48, "rev-vdW-DF2": 2.5, "optB88-vdW": 2.08}, {"member": "methylated amorphous SiO₂ (a model of SiOCH), with 2.8 Si–CH₃ and 1.4 OH per nm²", "note": "OH* + Si(OH)(OtBu)₃ → C₁₂H₂₇O₄Si* + H₂O.", "r²SCAN+rVV10": 0.89, "rev-vdW-DF2": 0.93, "optB88-vdW": 0.57, "HSE06-D3(BJ)": 0.85, "ωB97M-V": 0.84}]}, {"quantity": "the whole precursor's adsorption energy on the layer with one molecule missing, in eV", "methods_and_checks": ["Plane-wave PAW DFT on slabs in the DFT code. Learned potentials proposed the structures, r²SCAN+rVV10 converged them, and any other method is a single point on those. Energies have no zero-point terms. Each member has the fastest of its searched reactions, by transition-state theory at 250 °C and 10 Pa, so the sort can change along the series. A product can fall back until its by-product leaves, or until a further step uses it up, which is assumed to take a second. An H atom that splits off an arriving molecule on a metal is assumed not to return. The layer is one packing in a small periodic cell, on an ideal slab, and a missing molecule repeats in every cell. A real layer has a range of gaps, and boundaries and dirt, and can spread aside to make room. A co-reactant can also change it, as by hydrolysing a silane's remaining ligands. So these numbers don't say whether a real film grows. No barrier in a layer has been checked against a measurement. Forty cases on layers were searched again, from another seed and with twice the effort. In r²SCAN+rVV10, 76 bound states moved by 0.06 eV on average (5% of the binding), and three were lower by 0.2 to 0.9 eV. 126 reactions' tops moved by 0.15 eV (13% of their mean distance from the gas's level): 12 were lower by 0.2 to 1.3 eV, and 14 higher by 0.2 to 1.0. So the fastest rate at 250 °C moved over a hundredfold on 17 of 75 faces. Both searches share their potentials and their rules for sites, and can miss the same path. These are calculated steps on ideal slabs, and no forecast of whether or where a film grows, even where the methods agree. A rule that we built on such steps called 22 of 50 published cases of selective deposition rightly (44%), where always saying “no selectivity” gets 25."], "members": [{"member": "amorphous SiO₂ with 4.1 OH per nm²", "r²SCAN+rVV10": -0.93, "rev-vdW-DF2": -0.87, "optB88-vdW": -1.3, "HSE06-D3(BJ)": -1.0, "ωB97M-V": -1.03}, {"member": "bare Ru(0001)", "r²SCAN+rVV10": -1.33, "rev-vdW-DF2": -1.05, "optB88-vdW": -1.48}, {"member": "bare W(110)", "r²SCAN+rVV10": -1.42, "rev-vdW-DF2": -1.26, "optB88-vdW": -1.67}]}, {"quantity": "the energy of the fastest reaction's top on the layer with one molecule missing, from the reactants, in eV", "methods_and_checks": ["Plane-wave PAW DFT on slabs in the DFT code. Learned potentials proposed the structures, r²SCAN+rVV10 converged them, and any other method is a single point on those. Energies have no zero-point terms. Each member has the fastest of its searched reactions, by transition-state theory at 250 °C and 10 Pa, so the sort can change along the series. A product can fall back until its by-product leaves, or until a further step uses it up, which is assumed to take a second. An H atom that splits off an arriving molecule on a metal is assumed not to return. The layer is one packing in a small periodic cell, on an ideal slab, and a missing molecule repeats in every cell. A real layer has a range of gaps, and boundaries and dirt, and can spread aside to make room. A co-reactant can also change it, as by hydrolysing a silane's remaining ligands. So these numbers don't say whether a real film grows. No barrier in a layer has been checked against a measurement. Forty cases on layers were searched again, from another seed and with twice the effort. In r²SCAN+rVV10, 76 bound states moved by 0.06 eV on average (5% of the binding), and three were lower by 0.2 to 0.9 eV. 126 reactions' tops moved by 0.15 eV (13% of their mean distance from the gas's level): 12 were lower by 0.2 to 1.3 eV, and 14 higher by 0.2 to 1.0. So the fastest rate at 250 °C moved over a hundredfold on 17 of 75 faces. Both searches share their potentials and their rules for sites, and can miss the same path. These are calculated steps on ideal slabs, and no forecast of whether or where a film grows, even where the methods agree. A rule that we built on such steps called 22 of 50 published cases of selective deposition rightly (44%), where always saying “no selectivity” gets 25."], "members": [{"member": "amorphous SiO₂ with 4.1 OH per nm²", "note": "OH* + Si(OH)(OtBu)₃ → C₁₂H₂₇O₄Si* + H₂O.", "r²SCAN+rVV10": 0.62, "rev-vdW-DF2": 0.74, "optB88-vdW": 0.27, "HSE06-D3(BJ)": 0.65, "ωB97M-V": 0.52}, {"member": "bare Ru(0001)", "note": "Si(OH)(OtBu)₃ → C₁₂H₂₇O₄Si* + H*, by O–H scission.", "r²SCAN+rVV10": -0.85, "rev-vdW-DF2": -0.53, "optB88-vdW": -0.91}, {"member": "bare W(110)", "note": "Si(OH)(OtBu)₃ → Si(OtBu)₃* + OH*.", "r²SCAN+rVV10": -0.14, "rev-vdW-DF2": 0.21, "optB88-vdW": -0.04}]}]}